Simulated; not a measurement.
{"series": "Adsorption of the methylaluminium chlorides on bare bixbyite In₂O₃(111), beyond DFT", "what_changes": "the number of Cl", "about": "These values are gathered from the members' own records, and the series may have further members that aren't given here. A pair of members is compared in the methods that have both. The methods disagree on it if two put it in opposite orders, each by more than any stated margin, and it's otherwise too close to tell if one is within that margin. Signs are counted likewise. A percentage is null where the mean size is within the margin. Agreement between methods doesn't show that they're right.", "quantities": [{"quantity": "adsorption energy, in eV", "methods_and_checks": ["Plane-wave PAW DFT, with one adsorbate in a periodic slab's cell. A learned potential proposed the poses, r²SCAN+rVV10 relaxed the best, and the other functionals took its lowest structure, which they relaxed again on metals and left as it was elsewhere, so another form may be lower in them. Each value is for the lowest structure found in which the adsorbate stays whole, counted from the clean slab and the free adsorbate, and is negative for binding. A member that reacted in every start, or in effect in its lowest structure, is missing. Reactions weren't searched for and no barrier was calculated, so a member with no remark on a lower product may be only metastable too. Members can also differ in their cell, as each one's coverage shows, and unlike surfaces in their slab's thickness and in how fully they're ended. The methods beyond DFT are single points on r²SCAN+rVV10's structures. The RPA takes the whole slab and PBEsol's orbitals, and rSE adds renormalised single excitations. A CCSD(T)-corrected value is RPA+rSE's on the slab, or failing that r²SCAN+rVV10's, plus CCSD(T)'s difference from it on a capped cluster."], "members": [{"member": "AlMe3", "note": "0.6 per nm²; Al bonded to the surface's O at 1.79 Å; counted from the monomer, though its vapour can be largely dimers; the search also met a lower product of a reaction, at -4.35 eV in r²SCAN+rVV10; that product may have a partly filled band, so its energy may depend more than usual on the coverage; in r²SCAN+rVV10 its class is unchecked against measurements; its own record has a doubt; in RPA+rSE its class is unchecked against measurements", "RPA+rSE": -2.2, "RPA": -2.13, "r²SCAN+rVV10": -2.45, "rev-vdW-DF2": -2.03, "RPBE-D3": -1.88, "HSE06-D3": -2.53, "ωB97M-V": -2.5}, {"member": "AlMe2Cl", "note": "0.6 per nm²; Al bonded to the surface's O at 1.80 Å; counted from the monomer, though its vapour can be largely dimers; in r²SCAN+rVV10 its class is unchecked against measurements; its own record has a doubt; in RPA+rSE its class is unchecked against measurements", "RPA+rSE": -2.85, "RPA": -2.77, "r²SCAN+rVV10": -3.1, "rev-vdW-DF2": -2.68, "RPBE-D3": -2.5, "HSE06-D3": -3.19, "ωB97M-V": -3.18}, {"member": "AlCl3", "note": "0.6 per nm²; Al bonded to the surface's O at 1.76 Å; counted from the monomer, though its vapour can be largely dimers; in r²SCAN+rVV10 its class is unchecked against measurements; in RPA+rSE its class is unchecked against measurements", "RPA+rSE": -3.08, "RPA": -3.04, "r²SCAN+rVV10": -3.35, "rev-vdW-DF2": -2.88, "RPBE-D3": -2.74, "HSE06-D3": -3.51, "ωB97M-V": -3.45}], "agreement": {"margin": 0.05, "all methods": {"on_each_member's_sign": {"agree": 3, "disagree": 0}, "on_each_pair's_order": {"agree": 3, "disagree": 0}}, "RPA against RPA+rSE": {"on_each_member's_sign": {"agree": 3, "disagree": 0}, "on_each_pair's_order": {"agree": 3, "disagree": 0}, "mean_difference": 0.0633, "mean_absolute_difference_as_percent_of_the_mean_size": 2.3, "mean_absolute_difference_in_changes_between_members_as_percent_of_their_mean_size": 4.5}, "r²SCAN+rVV10 against RPA+rSE": {"on_each_member's_sign": {"agree": 3, "disagree": 0}, "on_each_pair's_order": {"agree": 3, "disagree": 0}, "mean_difference": -0.257, "mean_absolute_difference_as_percent_of_the_mean_size": 9.5, "mean_absolute_difference_in_changes_between_members_as_percent_of_their_mean_size": 2.3}, "rev-vdW-DF2 against RPA+rSE": {"on_each_member's_sign": {"agree": 3, "disagree": 0}, "on_each_pair's_order": {"agree": 3, "disagree": 0}, "mean_difference": 0.18, "mean_absolute_difference_as_percent_of_the_mean_size": 6.6, "mean_absolute_difference_in_changes_between_members_as_percent_of_their_mean_size": 3.4}, "RPBE-D3 against RPA+rSE": {"on_each_member's_sign": {"agree": 3, "disagree": 0}, "on_each_pair's_order": {"agree": 3, "disagree": 0}, "mean_difference": 0.337, "mean_absolute_difference_as_percent_of_the_mean_size": 12.4, "mean_absolute_difference_in_changes_between_members_as_percent_of_their_mean_size": 3.4}, "HSE06-D3 against RPA+rSE": {"on_each_member's_sign": {"agree": 3, "disagree": 0}, "on_each_pair's_order": {"agree": 3, "disagree": 0}, "mean_difference": -0.367, "mean_absolute_difference_as_percent_of_the_mean_size": 13.5, "mean_absolute_difference_in_changes_between_members_as_percent_of_their_mean_size": 11.4}, "ωB97M-V against RPA+rSE": {"on_each_member's_sign": {"agree": 3, "disagree": 0}, "on_each_pair's_order": {"agree": 3, "disagree": 0}, "mean_difference": -0.333, "mean_absolute_difference_as_percent_of_the_mean_size": 12.3, "mean_absolute_difference_in_changes_between_members_as_percent_of_their_mean_size": 8.0}}}]}